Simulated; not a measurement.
{"series": "Thermal ALD on HfSi(210) with SiH3N(CH3)2", "what_changes": "the metal's precursor", "about": "These values are gathered from the members' own records, and the series may have further members that aren't given here. A pair of members is compared in the methods that have both. The methods disagree on it if two put it in opposite orders, each by more than any stated margin, and it's otherwise too close to tell if one is within that margin. Signs are counted likewise. A percentage is null where the mean size is within the margin. Agreement between methods doesn't show that they're right.", "quantities": [{"quantity": "the lowest temperature at which one dose of the precursor by itself leaves a C atom a nm² in broken ligands, in K", "methods_and_checks": ["Our own mean-field simulations of thermal ALD on one face of the film, every 25 °C from 50 to 650 °C, with rate constants from plane-wave DFT: rev-vdW-DF2's structures and vibrations, and each functional's single points. Doses are 10 Pa of the precursor for 2 s and 100 Pa of each co-reactant for 10 s. optB88-vdW is close kin to rev-vdW-DF2, and RPBE has no dispersion, which can give a molecule a false barrier to landing. The model has only the film's own surface and buries free carbon only where a quantity says so, so it can miss the decomposition that ends a real window. It assumes that by-products never return, so that an uphill cycle can run, that a dose of Si or B limits itself, and that just one layer of a compound film can react in a cycle, and mixes freely. It also assumes that H and a co-reactant's own species don't crowd the precursor's, though in DFT's layers they do. Many windows rest on that, so a note gives rev-vdW-DF2's value with shared crowding where it differs. Each cycle has its own list of steps, whose choice can change a carbon-bearing precursor's growth hundreds of times, and decide whether there is any. A full layer can jam, since a step's products need their whole size in it, which can give a false lack of growth. Growth can be very sensitive to those sizes: making one residue 7% smaller cut one cycle's a hundredfold, and giving fragments that differ only in H their own sizes, in place of one, moved some onsets by over 200 K, in several functionals alike. Growth counts as the film's where it's near its composition, the precursor doesn't go on depositing with its residues, and no one foreign solid stays favoured, with over one atom a nm² of its foreign elements on the face, through all the doses (in unlimited growth, the precursor's) of the last cycle, or of most of the last ones where they swing. One usually is after some dose, so a real film may be impure. Growth doesn't count as self-limited where a longer dose of the precursor, or of a co-reactant with Al or Zn, was found to raise the deposit steeply, to several layers. All four functionals put every checked deposition from a halide, a carbonyl or RuO4 too far uphill, by about half of its enthalpy's mean size, so a lack of growth, or etching, may be false even where they agree. This model missed our pass mark against published processes (70% of each outcome right, and temperatures within 50 K, better than guessing their median and 75% in order). So did an earlier version, whose cases guided its changes. It ran at its own doses, on flat faces, and is fitted to no case, but wasn't built blind to any. Growth counted, self-limited or not, at any temperature that the paper tried, unless one foreign solid stayed favoured. The figures are rev-vdW-DF2's. Its new cases are too few for a pass. Of 6 processes that grew the metal, it grew it in 3, but all of those are just old cases with one more dose. In 6 that grew an oxide or a nitride, it grew no metal, but nothing else either. For 7 precursors, its temperatures of decomposition were a mean 219 K from the published ones (42% of the absolute temperature; +162 K with its sign), or 120 K (23%; +40 K) if their carbon can become graphite, against 85 K for guessing their median. Many of the published ones are only upper bounds, and one is disputed. On the old cases, which are no test of the changes, it grew the metal in 19 of the 24 that did (RPBE in 4, and rev-vdW-DF2 in 2 if every adsorbate crowds every other), and wrongly in 3 of the 11 that didn't. It was off by 78 K (16%; +58 K) in 18 lowest reported temperatures of growth, against 47 K for guessing, and by 267 K (50%; +255 K) in 8 of decomposition, or 126 K (24%; +37 K) with graphite, against 86 K. Temperatures outside 50 to 650 °C count as those ends, and without graphite 9 of the 15 precursors didn't decompose below 650 °C. Most of the processes that grew the metal burn the ligands of Ru, Rh or Ir, and none confirms the model's growth from a chloride, or of a silicide or an aluminide. The model also missed our pass mark on published processes for Co, Cu, Ni, Pt, W and four nitrides, with no silicide or aluminide among them. They were listed beforehand, but the model was then changed after runs on closely related cycles, and a few weren't calculated. In rev-vdW-DF2 it grew the metal in 13 of 15 that did (7 if every adsorbate crowds every other, and 4 in RPBE), though two of those were only a Cu precursor's own decomposition. The count stayed at 13 until more of nitrogen's steps were added, which made it 14, but that came after these results had been seen, so the gain is no test. It grew the metal in just 2 of 12 more that had been set aside as poorer tests. It grew a conducting nitride in 2 of 10 that did, and only from 450 °C. Of 28 that gave an oxide, another nitride or nothing, it wrongly grew the conductor in 11 (4 with that crowding), and nothing in 14. With O₂ or O₃ as the only co-reactant, all 12 processes of Co, Cu, Ni and W really gave oxides, but it gave the metal in 7. It was off by a mean 122 K (23% of the absolute temperature; +89 K with its sign) in 11 lowest reported temperatures of growth, most of all on the nitrides, against 79 K for guessing their median. In 11 temperatures of decomposition, many only bounds and none on Cu or Ni, it was off by 264 K (51%; +264 K), or 135 K (26%; +84 K) with graphite, against 66 K. Those figures count as 650 °C the 2 that didn't grow below that, and the 7 that didn't decompose (1 with graphite)."], "members": [{"member": "Hf(CH3)2Cp2", "note": "None up to 923 K in RPBE. Perhaps lower in optB88-vdW. With shared crowding, 373 K. The precursor's carbon has no sink in the model's main runs, so any that stays shuts the face, and limits the growth by assumption. A lack of deposition by the precursor alone, or a window's upper end, is therefore no sign that it's stable. In the other limit, if its carbon can also become graphite with no barrier, which may be too easy, the precursor alone first goes on depositing at 575 °C in rev-vdW-DF2. Only bare C atoms and chains become graphite, so any other fragments can jam the face, and delay that by over 100 K."}, {"member": "Hf(CH3O)(MeCp)2(CH3)", "note": "None up to 923 K in RPBE. Perhaps lower in rev-vdW-DF2. With shared crowding, 373 K. The precursor's carbon has no sink in the model's main runs, so any that stays shuts the face, and limits the growth by assumption. A lack of deposition by the precursor alone, or a window's upper end, is therefore no sign that it's stable. In the other limit, if its carbon can also become graphite with no barrier, which may be too easy, the precursor alone first goes on depositing at 650 °C in rev-vdW-DF2. Only bare C atoms and chains become graphite, so any other fragments can jam the face, and delay that by over 100 K.", "optB88-vdW": 373.0}, {"member": "Hf(N(CH3)2)3Cp", "note": "None up to 923 K in RPBE. Perhaps lower in rev-vdW-DF2. The precursor's carbon has no sink in the model's main runs, so any that stays shuts the face, and limits the growth by assumption. A lack of deposition by the precursor alone, or a window's upper end, is therefore no sign that it's stable. In the other limit, if its carbon can also become graphite with no barrier, which may be too easy, the precursor alone first goes on depositing at 575 °C in rev-vdW-DF2. Only bare C atoms and chains become graphite, so any other fragments can jam the face, and delay that by over 100 K.", "r²SCAN+rVV10": 423.0}, {"member": "Hf(N(CH3)2)4", "note": "None up to 923 K in RPBE. Perhaps lower in rev-vdW-DF2, r²SCAN+rVV10 and optB88-vdW. With shared crowding, 473 K. Any metal from the precursor by itself grows at this compound face's rates, though it would soon cover the face, so such growth may be false. The precursor's carbon has no sink in the model's main runs, so any that stays shuts the face, and limits the growth by assumption. A lack of deposition by the precursor alone, or a window's upper end, is therefore no sign that it's stable. In the other limit, if its carbon can also become graphite with no barrier, which may be too easy, the precursor alone first goes on depositing at 250 °C in rev-vdW-DF2. Only bare C atoms and chains become graphite, so any other fragments can jam the face, and delay that by over 100 K."}, {"member": "HfCp2Cl2", "note": "Perhaps lower in r²SCAN+rVV10 and optB88-vdW. With shared crowding, 373 K. The precursor's carbon has no sink in the model's main runs, so any that stays shuts the face, and limits the growth by assumption. A lack of deposition by the precursor alone, or a window's upper end, is therefore no sign that it's stable. In the other limit, if its carbon can also become graphite with no barrier, which may be too easy, the precursor alone first goes on depositing at 575 °C in rev-vdW-DF2. Only bare C atoms and chains become graphite, so any other fragments can jam the face, and delay that by over 100 K.", "RPBE": 723.0}, {"member": "HfCpCl3", "note": "None up to 923 K in RPBE. Perhaps lower in rev-vdW-DF2, r²SCAN+rVV10 and optB88-vdW. The precursor's carbon has no sink in the model's main runs, so any that stays shuts the face, and limits the growth by assumption. A lack of deposition by the precursor alone, or a window's upper end, is therefore no sign that it's stable. In the other limit, if its carbon can also become graphite with no barrier, which may be too easy, the precursor alone first goes on depositing at 575 °C in rev-vdW-DF2. Only bare C atoms and chains become graphite, so any other fragments can jam the face, and delay that by over 100 K."}]}, {"quantity": "the lowest temperature at which the precursor by itself goes on depositing if its carbon can also become graphite with no barrier, in K", "methods_and_checks": ["Our own mean-field simulations of thermal ALD on one face of the film, every 25 °C from 50 to 650 °C, with rate constants from plane-wave DFT: rev-vdW-DF2's structures and vibrations, and each functional's single points. Doses are 10 Pa of the precursor for 2 s and 100 Pa of each co-reactant for 10 s. optB88-vdW is close kin to rev-vdW-DF2, and RPBE has no dispersion, which can give a molecule a false barrier to landing. The model has only the film's own surface and buries free carbon only where a quantity says so, so it can miss the decomposition that ends a real window. It assumes that by-products never return, so that an uphill cycle can run, that a dose of Si or B limits itself, and that just one layer of a compound film can react in a cycle, and mixes freely. It also assumes that H and a co-reactant's own species don't crowd the precursor's, though in DFT's layers they do. Many windows rest on that, so a note gives rev-vdW-DF2's value with shared crowding where it differs. Each cycle has its own list of steps, whose choice can change a carbon-bearing precursor's growth hundreds of times, and decide whether there is any. A full layer can jam, since a step's products need their whole size in it, which can give a false lack of growth. Growth can be very sensitive to those sizes: making one residue 7% smaller cut one cycle's a hundredfold, and giving fragments that differ only in H their own sizes, in place of one, moved some onsets by over 200 K, in several functionals alike. Growth counts as the film's where it's near its composition, the precursor doesn't go on depositing with its residues, and no one foreign solid stays favoured, with over one atom a nm² of its foreign elements on the face, through all the doses (in unlimited growth, the precursor's) of the last cycle, or of most of the last ones where they swing. One usually is after some dose, so a real film may be impure. Growth doesn't count as self-limited where a longer dose of the precursor, or of a co-reactant with Al or Zn, was found to raise the deposit steeply, to several layers. All four functionals put every checked deposition from a halide, a carbonyl or RuO4 too far uphill, by about half of its enthalpy's mean size, so a lack of growth, or etching, may be false even where they agree. This model missed our pass mark against published processes (70% of each outcome right, and temperatures within 50 K, better than guessing their median and 75% in order). So did an earlier version, whose cases guided its changes. It ran at its own doses, on flat faces, and is fitted to no case, but wasn't built blind to any. Growth counted, self-limited or not, at any temperature that the paper tried, unless one foreign solid stayed favoured. The figures are rev-vdW-DF2's. Its new cases are too few for a pass. Of 6 processes that grew the metal, it grew it in 3, but all of those are just old cases with one more dose. In 6 that grew an oxide or a nitride, it grew no metal, but nothing else either. For 7 precursors, its temperatures of decomposition were a mean 219 K from the published ones (42% of the absolute temperature; +162 K with its sign), or 120 K (23%; +40 K) if their carbon can become graphite, against 85 K for guessing their median. Many of the published ones are only upper bounds, and one is disputed. On the old cases, which are no test of the changes, it grew the metal in 19 of the 24 that did (RPBE in 4, and rev-vdW-DF2 in 2 if every adsorbate crowds every other), and wrongly in 3 of the 11 that didn't. It was off by 78 K (16%; +58 K) in 18 lowest reported temperatures of growth, against 47 K for guessing, and by 267 K (50%; +255 K) in 8 of decomposition, or 126 K (24%; +37 K) with graphite, against 86 K. Temperatures outside 50 to 650 °C count as those ends, and without graphite 9 of the 15 precursors didn't decompose below 650 °C. Most of the processes that grew the metal burn the ligands of Ru, Rh or Ir, and none confirms the model's growth from a chloride, or of a silicide or an aluminide. The model also missed our pass mark on published processes for Co, Cu, Ni, Pt, W and four nitrides, with no silicide or aluminide among them. They were listed beforehand, but the model was then changed after runs on closely related cycles, and a few weren't calculated. In rev-vdW-DF2 it grew the metal in 13 of 15 that did (7 if every adsorbate crowds every other, and 4 in RPBE), though two of those were only a Cu precursor's own decomposition. The count stayed at 13 until more of nitrogen's steps were added, which made it 14, but that came after these results had been seen, so the gain is no test. It grew the metal in just 2 of 12 more that had been set aside as poorer tests. It grew a conducting nitride in 2 of 10 that did, and only from 450 °C. Of 28 that gave an oxide, another nitride or nothing, it wrongly grew the conductor in 11 (4 with that crowding), and nothing in 14. With O₂ or O₃ as the only co-reactant, all 12 processes of Co, Cu, Ni and W really gave oxides, but it gave the metal in 7. It was off by a mean 122 K (23% of the absolute temperature; +89 K with its sign) in 11 lowest reported temperatures of growth, most of all on the nitrides, against 79 K for guessing their median. In 11 temperatures of decomposition, many only bounds and none on Cu or Ni, it was off by 264 K (51%; +264 K), or 135 K (26%; +84 K) with graphite, against 66 K. Those figures count as 650 °C the 2 that didn't grow below that, and the 7 that didn't decompose (1 with graphite)."], "members": [{"member": "Hf(CH3)2Cp2", "note": "No temperature can be given in r²SCAN+rVV10 and RPBE. With shared crowding, 873 K. The precursor's carbon has no sink in the model's main runs, so any that stays shuts the face, and limits the growth by assumption. A lack of deposition by the precursor alone, or a window's upper end, is therefore no sign that it's stable. In the other limit, if its carbon can also become graphite with no barrier, which may be too easy, the precursor alone first goes on depositing at 575 °C in rev-vdW-DF2. Only bare C atoms and chains become graphite, so any other fragments can jam the face, and delay that by over 100 K.", "rev-vdW-DF2": 848.0, "optB88-vdW": 823.0}, {"member": "Hf(CH3O)(MeCp)2(CH3)", "note": "No temperature can be given in r²SCAN+rVV10 and RPBE. The precursor's carbon has no sink in the model's main runs, so any that stays shuts the face, and limits the growth by assumption. A lack of deposition by the precursor alone, or a window's upper end, is therefore no sign that it's stable. In the other limit, if its carbon can also become graphite with no barrier, which may be too easy, the precursor alone first goes on depositing at 650 °C in rev-vdW-DF2. Only bare C atoms and chains become graphite, so any other fragments can jam the face, and delay that by over 100 K.", "rev-vdW-DF2": 923.0, "optB88-vdW": 898.0}, {"member": "Hf(N(CH3)2)3Cp", "note": "No temperature can be given in RPBE. The precursor's carbon has no sink in the model's main runs, so any that stays shuts the face, and limits the growth by assumption. A lack of deposition by the precursor alone, or a window's upper end, is therefore no sign that it's stable. In the other limit, if its carbon can also become graphite with no barrier, which may be too easy, the precursor alone first goes on depositing at 575 °C in rev-vdW-DF2. Only bare C atoms and chains become graphite, so any other fragments can jam the face, and delay that by over 100 K.", "rev-vdW-DF2": 848.0, "r²SCAN+rVV10": 923.0, "optB88-vdW": 798.0}, {"member": "Hf(N(CH3)2)4", "note": "No temperature can be given in RPBE. With shared crowding, 548 K. Any metal from the precursor by itself grows at this compound face's rates, though it would soon cover the face, so such growth may be false. The precursor's carbon has no sink in the model's main runs, so any that stays shuts the face, and limits the growth by assumption. A lack of deposition by the precursor alone, or a window's upper end, is therefore no sign that it's stable. In the other limit, if its carbon can also become graphite with no barrier, which may be too easy, the precursor alone first goes on depositing at 250 °C in rev-vdW-DF2. Only bare C atoms and chains become graphite, so any other fragments can jam the face, and delay that by over 100 K.", "rev-vdW-DF2": 523.0, "r²SCAN+rVV10": 623.0, "optB88-vdW": 548.0}, {"member": "HfCp2Cl2", "note": "No temperature can be given in r²SCAN+rVV10. With shared crowding, 798 K. The precursor's carbon has no sink in the model's main runs, so any that stays shuts the face, and limits the growth by assumption. A lack of deposition by the precursor alone, or a window's upper end, is therefore no sign that it's stable. In the other limit, if its carbon can also become graphite with no barrier, which may be too easy, the precursor alone first goes on depositing at 575 °C in rev-vdW-DF2. Only bare C atoms and chains become graphite, so any other fragments can jam the face, and delay that by over 100 K.", "rev-vdW-DF2": 848.0, "optB88-vdW": 748.0, "RPBE": 823.0}, {"member": "HfCpCl3", "note": "No temperature can be given in r²SCAN+rVV10 and RPBE. The precursor's carbon has no sink in the model's main runs, so any that stays shuts the face, and limits the growth by assumption. A lack of deposition by the precursor alone, or a window's upper end, is therefore no sign that it's stable. In the other limit, if its carbon can also become graphite with no barrier, which may be too easy, the precursor alone first goes on depositing at 575 °C in rev-vdW-DF2. Only bare C atoms and chains become graphite, so any other fragments can jam the face, and delay that by over 100 K.", "rev-vdW-DF2": 848.0, "optB88-vdW": 798.0}], "agreement": {"margin": 25.0, "all methods but RPBE": {"on_each_member's_sign": {"agree": 6, "disagree": 0}, "on_each_pair's_order": {"agree": 9, "disagree": 0, "too_close_to_tell": 6}}, "all methods": {"on_each_member's_sign": {"agree": 6, "disagree": 0}, "on_each_pair's_order": {"agree": 9, "disagree": 0, "too_close_to_tell": 6}}, "optB88-vdW against rev-vdW-DF2": {"on_each_member's_sign": {"agree": 6, "disagree": 0}, "on_each_pair's_order": {"agree": 9, "disagree": 0, "too_close_to_tell": 6}, "mean_difference": -37.5, "mean_absolute_difference_as_percent_of_the_mean_size": 5.7, "mean_absolute_difference_in_changes_between_members_as_percent_of_their_mean_size": 36.2}, "r²SCAN+rVV10 against rev-vdW-DF2": {"on_each_member's_sign": {"agree": 2, "disagree": 0}, "on_each_pair's_order": {"agree": 1, "disagree": 0}, "mean_difference": 87.5, "mean_absolute_difference_as_percent_of_the_mean_size": 12.8, "mean_absolute_difference_in_changes_between_members_as_percent_of_their_mean_size": 7.7}}}, {"quantity": "the width of the film's window of self-limited growth up to 400 °C, in K (25 for each temperature in it)", "methods_and_checks": ["Our own mean-field simulations of thermal ALD on one face of the film, every 25 °C from 50 to 650 °C, with rate constants from plane-wave DFT: rev-vdW-DF2's structures and vibrations, and each functional's single points. Doses are 10 Pa of the precursor for 2 s and 100 Pa of each co-reactant for 10 s. optB88-vdW is close kin to rev-vdW-DF2, and RPBE has no dispersion, which can give a molecule a false barrier to landing. The model has only the film's own surface and buries free carbon only where a quantity says so, so it can miss the decomposition that ends a real window. It assumes that by-products never return, so that an uphill cycle can run, that a dose of Si or B limits itself, and that just one layer of a compound film can react in a cycle, and mixes freely. It also assumes that H and a co-reactant's own species don't crowd the precursor's, though in DFT's layers they do. Many windows rest on that, so a note gives rev-vdW-DF2's value with shared crowding where it differs. Each cycle has its own list of steps, whose choice can change a carbon-bearing precursor's growth hundreds of times, and decide whether there is any. A full layer can jam, since a step's products need their whole size in it, which can give a false lack of growth. Growth can be very sensitive to those sizes: making one residue 7% smaller cut one cycle's a hundredfold, and giving fragments that differ only in H their own sizes, in place of one, moved some onsets by over 200 K, in several functionals alike. Growth counts as the film's where it's near its composition, the precursor doesn't go on depositing with its residues, and no one foreign solid stays favoured, with over one atom a nm² of its foreign elements on the face, through all the doses (in unlimited growth, the precursor's) of the last cycle, or of most of the last ones where they swing. One usually is after some dose, so a real film may be impure. Growth doesn't count as self-limited where a longer dose of the precursor, or of a co-reactant with Al or Zn, was found to raise the deposit steeply, to several layers. All four functionals put every checked deposition from a halide, a carbonyl or RuO4 too far uphill, by about half of its enthalpy's mean size, so a lack of growth, or etching, may be false even where they agree. This model missed our pass mark against published processes (70% of each outcome right, and temperatures within 50 K, better than guessing their median and 75% in order). So did an earlier version, whose cases guided its changes. It ran at its own doses, on flat faces, and is fitted to no case, but wasn't built blind to any. Growth counted, self-limited or not, at any temperature that the paper tried, unless one foreign solid stayed favoured. The figures are rev-vdW-DF2's. Its new cases are too few for a pass. Of 6 processes that grew the metal, it grew it in 3, but all of those are just old cases with one more dose. In 6 that grew an oxide or a nitride, it grew no metal, but nothing else either. For 7 precursors, its temperatures of decomposition were a mean 219 K from the published ones (42% of the absolute temperature; +162 K with its sign), or 120 K (23%; +40 K) if their carbon can become graphite, against 85 K for guessing their median. Many of the published ones are only upper bounds, and one is disputed. On the old cases, which are no test of the changes, it grew the metal in 19 of the 24 that did (RPBE in 4, and rev-vdW-DF2 in 2 if every adsorbate crowds every other), and wrongly in 3 of the 11 that didn't. It was off by 78 K (16%; +58 K) in 18 lowest reported temperatures of growth, against 47 K for guessing, and by 267 K (50%; +255 K) in 8 of decomposition, or 126 K (24%; +37 K) with graphite, against 86 K. Temperatures outside 50 to 650 °C count as those ends, and without graphite 9 of the 15 precursors didn't decompose below 650 °C. Most of the processes that grew the metal burn the ligands of Ru, Rh or Ir, and none confirms the model's growth from a chloride, or of a silicide or an aluminide. The model also missed our pass mark on published processes for Co, Cu, Ni, Pt, W and four nitrides, with no silicide or aluminide among them. They were listed beforehand, but the model was then changed after runs on closely related cycles, and a few weren't calculated. In rev-vdW-DF2 it grew the metal in 13 of 15 that did (7 if every adsorbate crowds every other, and 4 in RPBE), though two of those were only a Cu precursor's own decomposition. The count stayed at 13 until more of nitrogen's steps were added, which made it 14, but that came after these results had been seen, so the gain is no test. It grew the metal in just 2 of 12 more that had been set aside as poorer tests. It grew a conducting nitride in 2 of 10 that did, and only from 450 °C. Of 28 that gave an oxide, another nitride or nothing, it wrongly grew the conductor in 11 (4 with that crowding), and nothing in 14. With O₂ or O₃ as the only co-reactant, all 12 processes of Co, Cu, Ni and W really gave oxides, but it gave the metal in 7. It was off by a mean 122 K (23% of the absolute temperature; +89 K with its sign) in 11 lowest reported temperatures of growth, most of all on the nitrides, against 79 K for guessing their median. In 11 temperatures of decomposition, many only bounds and none on Cu or Ni, it was off by 264 K (51%; +264 K), or 135 K (26%; +84 K) with graphite, against 66 K. Those figures count as 650 °C the 2 that didn't grow below that, and the 7 that didn't decompose (1 with graphite)."], "members": [{"member": "Hf(CH3)2Cp2", "note": "The precursor's carbon has no sink in the model's main runs, so any that stays shuts the face, and limits the growth by assumption. A lack of deposition by the precursor alone, or a window's upper end, is therefore no sign that it's stable. In the other limit, if its carbon can also become graphite with no barrier, which may be too easy, the precursor alone first goes on depositing at 575 °C in rev-vdW-DF2. Only bare C atoms and chains become graphite, so any other fragments can jam the face, and delay that by over 100 K.", "rev-vdW-DF2": 0.0, "r²SCAN+rVV10": 0.0, "optB88-vdW": 0.0, "RPBE": 0.0}, {"member": "Hf(CH3O)(MeCp)2(CH3)", "note": "The precursor's carbon has no sink in the model's main runs, so any that stays shuts the face, and limits the growth by assumption. A lack of deposition by the precursor alone, or a window's upper end, is therefore no sign that it's stable. In the other limit, if its carbon can also become graphite with no barrier, which may be too easy, the precursor alone first goes on depositing at 650 °C in rev-vdW-DF2. Only bare C atoms and chains become graphite, so any other fragments can jam the face, and delay that by over 100 K.", "rev-vdW-DF2": 0.0, "r²SCAN+rVV10": 0.0, "optB88-vdW": 0.0, "RPBE": 0.0}, {"member": "Hf(N(CH3)2)3Cp", "note": "The precursor's carbon has no sink in the model's main runs, so any that stays shuts the face, and limits the growth by assumption. A lack of deposition by the precursor alone, or a window's upper end, is therefore no sign that it's stable. In the other limit, if its carbon can also become graphite with no barrier, which may be too easy, the precursor alone first goes on depositing at 575 °C in rev-vdW-DF2. Only bare C atoms and chains become graphite, so any other fragments can jam the face, and delay that by over 100 K.", "rev-vdW-DF2": 0.0, "r²SCAN+rVV10": 0.0, "optB88-vdW": 0.0, "RPBE": 0.0}, {"member": "Hf(N(CH3)2)4", "note": "Any metal from the precursor by itself grows at this compound face's rates, though it would soon cover the face, so such growth may be false. The precursor's carbon has no sink in the model's main runs, so any that stays shuts the face, and limits the growth by assumption. A lack of deposition by the precursor alone, or a window's upper end, is therefore no sign that it's stable. In the other limit, if its carbon can also become graphite with no barrier, which may be too easy, the precursor alone first goes on depositing at 250 °C in rev-vdW-DF2. Only bare C atoms and chains become graphite, so any other fragments can jam the face, and delay that by over 100 K.", "rev-vdW-DF2": 0.0, "r²SCAN+rVV10": 0.0, "optB88-vdW": 0.0, "RPBE": 0.0}, {"member": "HfBr4", "rev-vdW-DF2": 0.0, "r²SCAN+rVV10": 0.0, "optB88-vdW": 0.0, "RPBE": 0.0}, {"member": "HfCl4", "rev-vdW-DF2": 0.0, "r²SCAN+rVV10": 0.0, "optB88-vdW": 0.0, "RPBE": 0.0}, {"member": "HfCp2Cl2", "note": "The precursor's carbon has no sink in the model's main runs, so any that stays shuts the face, and limits the growth by assumption. A lack of deposition by the precursor alone, or a window's upper end, is therefore no sign that it's stable. In the other limit, if its carbon can also become graphite with no barrier, which may be too easy, the precursor alone first goes on depositing at 575 °C in rev-vdW-DF2. Only bare C atoms and chains become graphite, so any other fragments can jam the face, and delay that by over 100 K.", "rev-vdW-DF2": 0.0, "r²SCAN+rVV10": 0.0, "optB88-vdW": 0.0, "RPBE": 0.0}, {"member": "HfCpCl3", "note": "The precursor's carbon has no sink in the model's main runs, so any that stays shuts the face, and limits the growth by assumption. A lack of deposition by the precursor alone, or a window's upper end, is therefore no sign that it's stable. In the other limit, if its carbon can also become graphite with no barrier, which may be too easy, the precursor alone first goes on depositing at 575 °C in rev-vdW-DF2. Only bare C atoms and chains become graphite, so any other fragments can jam the face, and delay that by over 100 K.", "rev-vdW-DF2": 0.0, "r²SCAN+rVV10": 0.0, "optB88-vdW": 0.0, "RPBE": 0.0}, {"member": "HfF4", "note": "HfF3 leaves as fast as its vapour pressure in the model allows at 575 to 600 °C in r²SCAN+rVV10. That rate is an upper bound, and the pressure can be several powers of ten off, so any etching, onset or end of growth there is unsure. In rev-vdW-DF2 HfF4's dose is over 10,000 times its vapour pressure at 50 to 225 °C, so it would probably just condense there. The model doesn't let it, so any growth there may be false.", "rev-vdW-DF2": 0.0, "r²SCAN+rVV10": 0.0, "optB88-vdW": 0.0, "RPBE": 0.0}, {"member": "HfI4", "rev-vdW-DF2": 0.0, "r²SCAN+rVV10": 0.0, "optB88-vdW": 0.0, "RPBE": 0.0}], "agreement": {"margin": 25.0, "all methods but RPBE": {"on_each_member's_sign": {"agree": 0, "disagree": 0, "too_close_to_tell": 10}, "on_each_pair's_order": {"agree": 0, "disagree": 0, "too_close_to_tell": 45}}, "all methods": {"on_each_member's_sign": {"agree": 0, "disagree": 0, "too_close_to_tell": 10}, "on_each_pair's_order": {"agree": 0, "disagree": 0, "too_close_to_tell": 45}}, "r²SCAN+rVV10 against rev-vdW-DF2": {"on_each_member's_sign": {"agree": 0, "disagree": 0, "too_close_to_tell": 10}, "on_each_pair's_order": {"agree": 0, "disagree": 0, "too_close_to_tell": 45}, "mean_difference": 0.0, "mean_absolute_difference_as_percent_of_the_mean_size": null, "mean_absolute_difference_in_changes_between_members_as_percent_of_their_mean_size": null}, "optB88-vdW against rev-vdW-DF2": {"on_each_member's_sign": {"agree": 0, "disagree": 0, "too_close_to_tell": 10}, "on_each_pair's_order": {"agree": 0, "disagree": 0, "too_close_to_tell": 45}, "mean_difference": 0.0, "mean_absolute_difference_as_percent_of_the_mean_size": null, "mean_absolute_difference_in_changes_between_members_as_percent_of_their_mean_size": null}, "RPBE against rev-vdW-DF2": {"on_each_member's_sign": {"agree": 0, "disagree": 0, "too_close_to_tell": 10}, "on_each_pair's_order": {"agree": 0, "disagree": 0, "too_close_to_tell": 45}, "mean_difference": 0.0, "mean_absolute_difference_as_percent_of_the_mean_size": null, "mean_absolute_difference_in_changes_between_members_as_percent_of_their_mean_size": null}}}]}